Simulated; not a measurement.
{"series": "Selective deposition: Ta(NMe₂)₅ [pentakis(dimethylamido)tantalum] on a layer of aniline on each surface", "what_changes": "the surface", "about": "These values are gathered from the members' own records, and the series may have further members that aren't given here. A pair of members is compared in the methods that have both. The methods disagree on it if two put it in opposite orders, each by more than any stated margin, and it's otherwise too close to tell if one is within that margin. Signs are counted likewise. A percentage is null where the mean size is within the margin. Agreement between methods doesn't show that they're right.", "quantities": [{"quantity": "the whole precursor's adsorption energy on the full layer, in eV", "methods_and_checks": ["Plane-wave PAW DFT on slabs in the DFT code. Learned potentials proposed the structures, r²SCAN+rVV10 converged them, and any other method is a single point on those. Energies have no zero-point terms. Each member has the fastest of its searched reactions, by transition-state theory at 250 °C and 10 Pa, so the sort can change along the series. A product can fall back until its by-product leaves, or until a further step uses it up, which is assumed to take a second. An H atom that splits off an arriving molecule on a metal is assumed not to return. The layer is one packing in a small periodic cell, on an ideal slab, and a missing molecule repeats in every cell. A real layer has a range of gaps, and boundaries and dirt, and can spread aside to make room. A co-reactant can also change it, as by hydrolysing a silane's remaining ligands. So these numbers don't say whether a real film grows. No barrier in a layer has been checked against a measurement. Forty cases on layers were searched again, from another seed and with twice the effort. In r²SCAN+rVV10, 76 bound states moved by 0.06 eV on average (5% of the binding), and three were lower by 0.2 to 0.9 eV. 126 reactions' tops moved by 0.15 eV (13% of their mean distance from the gas's level): 12 were lower by 0.2 to 1.3 eV, and 14 higher by 0.2 to 1.0. So the fastest rate at 250 °C moved over a hundredfold on 17 of 75 faces. Both searches share their potentials and their rules for sites, and can miss the same path. These are calculated steps on ideal slabs, and no forecast of whether or where a film grows, even where the methods agree. A rule that we built on such steps called 22 of 50 published cases of selective deposition rightly (44%), where always saying “no selectivity” gets 25."], "members": [{"member": "bare Ru(0001)", "r²SCAN+rVV10": -1.14, "rev-vdW-DF2": -0.91, "optB88-vdW": -1.23}, {"member": "bare W(110)", "r²SCAN+rVV10": -1.03, "rev-vdW-DF2": -0.89, "optB88-vdW": -1.22}]}, {"quantity": "the energy of the fastest reaction's top on the full layer, from the reactants, in eV"}, {"quantity": "the whole precursor's adsorption energy on the layer with one molecule missing, in eV", "methods_and_checks": ["Plane-wave PAW DFT on slabs in the DFT code. Learned potentials proposed the structures, r²SCAN+rVV10 converged them, and any other method is a single point on those. Energies have no zero-point terms. Each member has the fastest of its searched reactions, by transition-state theory at 250 °C and 10 Pa, so the sort can change along the series. A product can fall back until its by-product leaves, or until a further step uses it up, which is assumed to take a second. An H atom that splits off an arriving molecule on a metal is assumed not to return. The layer is one packing in a small periodic cell, on an ideal slab, and a missing molecule repeats in every cell. A real layer has a range of gaps, and boundaries and dirt, and can spread aside to make room. A co-reactant can also change it, as by hydrolysing a silane's remaining ligands. So these numbers don't say whether a real film grows. No barrier in a layer has been checked against a measurement. Forty cases on layers were searched again, from another seed and with twice the effort. In r²SCAN+rVV10, 76 bound states moved by 0.06 eV on average (5% of the binding), and three were lower by 0.2 to 0.9 eV. 126 reactions' tops moved by 0.15 eV (13% of their mean distance from the gas's level): 12 were lower by 0.2 to 1.3 eV, and 14 higher by 0.2 to 1.0. So the fastest rate at 250 °C moved over a hundredfold on 17 of 75 faces. Both searches share their potentials and their rules for sites, and can miss the same path. These are calculated steps on ideal slabs, and no forecast of whether or where a film grows, even where the methods agree. A rule that we built on such steps called 22 of 50 published cases of selective deposition rightly (44%), where always saying “no selectivity” gets 25."], "members": [{"member": "bare Ru(0001)", "r²SCAN+rVV10": -1.39, "rev-vdW-DF2": -1.07, "optB88-vdW": -1.37}, {"member": "bare W(110)", "r²SCAN+rVV10": -1.13, "rev-vdW-DF2": -0.94, "optB88-vdW": -1.24}]}, {"quantity": "the energy of the fastest reaction's top on the layer with one molecule missing, from the reactants, in eV"}]}